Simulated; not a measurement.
{"series": "Guests on S's site in Zn4SeS3 (P-43m)", "what_changes": "the guest", "about": "These values are gathered from the members' own records, and the series may have further members that aren't given here. A pair of members is compared in the methods that have both. The methods disagree on it if two put it in opposite orders, each by more than any stated margin, and it's otherwise too close to tell if one is within that margin. Signs are counted likewise. A percentage is null where the mean size is within the margin. Agreement between methods doesn't show that they're right.", "quantities": [{"quantity": "the donor level, at which it stops being positive, in eV below the conduction-band bottom", "methods_and_checks": ["Each member is one guest atom in a supercell at one k-point, corrected for the cell's size, and usually by a larger cell in r²SCAN, which in narrow gaps has four. With VASP its structures were searched for in PBEsol and relaxed in r²SCAN, with rVV10 where that is named. The hybrids HSE06 and DD-RSH-CAM, in our DFT code, start mainly from those and from each other's, and r²SCAN's levels are set against HSE06's band edges, so the three aren't independent. Spin–orbit coupling is left out. Where an element has several sites, members may be on different ones. A value that isn't settled is left out, and the members' own records have further doubts. On 104 measured levels r²SCAN was 14% of the gap off on average, which passed our mark. It missed on 3d metals on a site and in Ge. On 105 measured levels HSE06 was 13% of the gap off on average, which passed our mark. It missed on 3d metals on a site, on interstitials and in Ge. On 98 measured levels DD-RSH-CAM was 16% of the gap off on average, which passed our mark. It missed on 3d metals on a site, on interstitials, in Ge, on single acceptors, on interstitial hydrogen and on 3d metals. The tests of the method as it's run here weren't blind: the calculation, and our rules for which values count, were refined after results on those cases had been seen, though nothing was fitted to them. In earlier blind tests against measurement, all three passed our mark on hydrogen and missed it on single donors, and r²SCAN passed it on 3d metals and missed it on single acceptors. A level in the gap is never negative, so the tally of signs says nothing here."], "members": [{"member": "H", "note": "It is (+1/−1) in each method.", "r²SCAN": 0.89, "HSE06": 0.81, "DD-RSH-CAM": 1.09}, {"member": "C", "note": "It is (+2/0) in r²SCAN and DD-RSH-CAM.", "r²SCAN": 2.77, "HSE06": 2.63, "DD-RSH-CAM": 3.01}, {"member": "N", "note": "None was found in r²SCAN. It has no larger supercell.", "HSE06": 3.0, "DD-RSH-CAM": 3.45}, {"member": "O", "note": "None was found in each method."}, {"member": "F", "note": "It is (+1/−1) in each method.", "r²SCAN": 0.82, "HSE06": 0.72, "DD-RSH-CAM": 1.01}, {"member": "Si", "note": "It is (+2/0) in HSE06.", "r²SCAN": 2.32, "HSE06": 2.25, "DD-RSH-CAM": 2.55}, {"member": "P", "note": "It isn't settled in r²SCAN. It has no larger supercell.", "HSE06": 2.63, "DD-RSH-CAM": 2.96}, {"member": "Cl", "note": "It is (+1/−1) in each method.", "r²SCAN": 0.16, "HSE06": 0.07, "DD-RSH-CAM": 0.29}, {"member": "Ge", "r²SCAN": 2.19, "HSE06": 2.14, "DD-RSH-CAM": 2.39}, {"member": "As", "note": "It isn't settled in r²SCAN.", "HSE06": 2.58, "DD-RSH-CAM": 2.86}, {"member": "Br", "note": "It is (+1/−1) in DD-RSH-CAM. A hydrogen-like model gives it in r²SCAN and HSE06.", "r²SCAN": 0.03, "HSE06": 0.03, "DD-RSH-CAM": 0.1}, {"member": "Sn", "r²SCAN": 1.77, "HSE06": 1.71, "DD-RSH-CAM": 1.94}, {"member": "Sb", "note": "It isn't settled in r²SCAN.", "HSE06": 2.23, "DD-RSH-CAM": 2.5}, {"member": "Te", "note": "It rests on a trapped carrier's orbital in r²SCAN.", "r²SCAN": 2.86, "HSE06": 3.01, "DD-RSH-CAM": 3.35}, {"member": "I", "note": "A hydrogen-like model gives it in each method.", "r²SCAN": 0.03, "HSE06": 0.03, "DD-RSH-CAM": 0.03}, {"member": "Bi", "r²SCAN": 1.87, "HSE06": 1.92, "DD-RSH-CAM": 2.19}], "agreement": {"margin": 0.05, "all methods": {"on_each_member's_sign": {"agree": 13, "disagree": 0, "too_close_to_tell": 2}, "on_each_pair's_order": {"agree": 97, "disagree": 0, "too_close_to_tell": 8}}, "DD-RSH-CAM against HSE06": {"on_each_member's_sign": {"agree": 13, "disagree": 0, "too_close_to_tell": 2}, "on_each_pair's_order": {"agree": 97, "disagree": 0, "too_close_to_tell": 8}, "mean_difference": 0.264, "mean_absolute_difference_as_percent_of_the_mean_size": 15.4, "mean_absolute_difference_in_changes_between_members_as_percent_of_their_mean_size": 9.4}, "r²SCAN against HSE06": {"on_each_member's_sign": {"agree": 9, "disagree": 0, "too_close_to_tell": 2}, "on_each_pair's_order": {"agree": 52, "disagree": 0, "too_close_to_tell": 3}, "mean_difference": 0.0355, "mean_absolute_difference_as_percent_of_the_mean_size": 5.2, "mean_absolute_difference_in_changes_between_members_as_percent_of_their_mean_size": 7.0}}}, {"quantity": "the acceptor level, at which it turns negative, in eV above the valence-band top", "methods_and_checks": ["Each member is one guest atom in a supercell at one k-point, corrected for the cell's size, and usually by a larger cell in r²SCAN, which in narrow gaps has four. With VASP its structures were searched for in PBEsol and relaxed in r²SCAN, with rVV10 where that is named. The hybrids HSE06 and DD-RSH-CAM, in our DFT code, start mainly from those and from each other's, and r²SCAN's levels are set against HSE06's band edges, so the three aren't independent. Spin–orbit coupling is left out. Where an element has several sites, members may be on different ones. A value that isn't settled is left out, and the members' own records have further doubts. On 104 measured levels r²SCAN was 14% of the gap off on average, which passed our mark. It missed on 3d metals on a site and in Ge. On 105 measured levels HSE06 was 13% of the gap off on average, which passed our mark. It missed on 3d metals on a site, on interstitials and in Ge. On 98 measured levels DD-RSH-CAM was 16% of the gap off on average, which passed our mark. It missed on 3d metals on a site, on interstitials, in Ge, on single acceptors, on interstitial hydrogen and on 3d metals. The tests of the method as it's run here weren't blind: the calculation, and our rules for which values count, were refined after results on those cases had been seen, though nothing was fitted to them. In earlier blind tests against measurement, all three passed our mark on hydrogen and missed it on single donors, and r²SCAN passed it on 3d metals and missed it on single acceptors. A level in the gap is never negative, so the tally of signs says nothing here."], "members": [{"member": "H", "note": "It is (+1/−1) in each method.", "r²SCAN": 2.14, "HSE06": 2.22, "DD-RSH-CAM": 2.62}, {"member": "B", "r²SCAN": 1.34, "HSE06": 1.35, "DD-RSH-CAM": 1.79}, {"member": "C", "r²SCAN": 0.95, "HSE06": 0.95, "DD-RSH-CAM": 1.49}, {"member": "N", "note": "A hydrogen-like model gives it in HSE06. It has no larger supercell.", "r²SCAN": 0.29, "HSE06": 0.15, "DD-RSH-CAM": 0.6}, {"member": "O", "note": "None was found in each method."}, {"member": "F", "note": "It is (+1/−1) in each method.", "r²SCAN": 2.22, "HSE06": 2.32, "DD-RSH-CAM": 2.7}, {"member": "Si", "r²SCAN": 1.69, "HSE06": 1.75, "DD-RSH-CAM": 2.22}, {"member": "P", "note": "It rests on a trapped carrier's orbital in r²SCAN. It has no larger supercell.", "r²SCAN": 0.86, "HSE06": 0.77, "DD-RSH-CAM": 1.19}, {"member": "Cl", "note": "It is (+1/−1) in each method.", "r²SCAN": 2.87, "HSE06": 2.96, "DD-RSH-CAM": 3.42}, {"member": "Ge", "r²SCAN": 1.83, "HSE06": 1.88, "DD-RSH-CAM": 2.34}, {"member": "As", "note": "It rests on a trapped carrier's orbital in r²SCAN.", "r²SCAN": 1.11, "HSE06": 1.03, "DD-RSH-CAM": 1.44}, {"member": "Br", "note": "It is (+1/−1) in DD-RSH-CAM. None was found in r²SCAN and HSE06.", "DD-RSH-CAM": 3.61}, {"member": "Sn", "r²SCAN": 2.19, "HSE06": 2.21, "DD-RSH-CAM": 2.67}, {"member": "Sb", "note": "It rests on a trapped carrier's orbital in r²SCAN.", "r²SCAN": 1.48, "HSE06": 1.42, "DD-RSH-CAM": 1.84}, {"member": "Te", "note": "None is counted, though there may be one, in each method."}, {"member": "I", "note": "None was found in each method."}, {"member": "Bi", "r²SCAN": 1.69, "HSE06": 1.63, "DD-RSH-CAM": 2.04}], "agreement": {"margin": 0.05, "all methods": {"on_each_member's_sign": {"agree": 13, "disagree": 0}, "on_each_pair's_order": {"agree": 73, "disagree": 0, "too_close_to_tell": 5}}, "r²SCAN against DD-RSH-CAM": {"on_each_member's_sign": {"agree": 13, "disagree": 0}, "on_each_pair's_order": {"agree": 73, "disagree": 0, "too_close_to_tell": 5}, "mean_difference": -0.438, "mean_absolute_difference_as_percent_of_the_mean_size": 21.6, "mean_absolute_difference_in_changes_between_members_as_percent_of_their_mean_size": 11.8}, "HSE06 against DD-RSH-CAM": {"on_each_member's_sign": {"agree": 13, "disagree": 0}, "on_each_pair's_order": {"agree": 74, "disagree": 0, "too_close_to_tell": 4}, "mean_difference": -0.44, "mean_absolute_difference_as_percent_of_the_mean_size": 21.7, "mean_absolute_difference_in_changes_between_members_as_percent_of_their_mean_size": 5.2}}}, {"quantity": "formation energy from the elements at 0 K, with the Fermi level in mid-gap, in eV", "methods_and_checks": ["The guest comes from its element at 0 K, and any atom that it replaces returns to its own, so no compound limits their chemical potentials. The Fermi level is in the middle of HSE06's gap, and each method has its own lowest charge there. The elements have r²SCAN's structures and magnetic orders in each method, but for weak moments and moves worth under 0.05 eV, and any change that r²SCAN found in a larger supercell is added in each. Unless it's noted otherwise, the r²SCAN and rev-vdW-DF2 values are VASP's, shifted by our DFT code's difference from it on single points in r²SCAN. The HSE06 value comes from the same code and supercells as its levels, with no dispersion forces. The rev-vdW-DF2 value comes from single points in VASP on r²SCAN's structures and spins, at each charge within 0.5 eV of the lowest in r²SCAN. HSE06's and rev-vdW-DF2's formation energies haven't been checked against measurements."], "members": [{"member": "H", "r²SCAN": 3.13, "HSE06": 2.97, "rev-vdW-DF2": 3.0}, {"member": "B", "r²SCAN": 5.86, "rev-vdW-DF2": 5.5}, {"member": "C", "r²SCAN": 5.65, "HSE06": 5.89, "rev-vdW-DF2": 5.3}, {"member": "N", "note": "It has no larger supercell.", "r²SCAN": 2.58, "HSE06": 2.73, "rev-vdW-DF2": 2.2}, {"member": "O", "r²SCAN": -0.5, "HSE06": -0.46, "rev-vdW-DF2": -0.79}, {"member": "F", "r²SCAN": -1.01, "HSE06": -1.06, "rev-vdW-DF2": -0.94}, {"member": "Si", "r²SCAN": 4.56, "HSE06": 4.77, "rev-vdW-DF2": 4.26}, {"member": "P", "note": "It has no larger supercell.", "r²SCAN": 1.91, "HSE06": 2.03, "rev-vdW-DF2": 1.82}, {"member": "Cl", "r²SCAN": 0.07, "HSE06": 0.14, "rev-vdW-DF2": 0.03}, {"member": "Ge", "r²SCAN": 4.24, "HSE06": 4.43, "rev-vdW-DF2": 3.97}, {"member": "As", "r²SCAN": 2.21, "HSE06": 2.33, "rev-vdW-DF2": 2.14}, {"member": "Br", "r²SCAN": 0.54, "HSE06": 0.51, "rev-vdW-DF2": 0.63}, {"member": "Sn", "r²SCAN": 4.53, "HSE06": 4.76, "rev-vdW-DF2": 4.28}, {"member": "Sb", "r²SCAN": 3.23, "rev-vdW-DF2": 3.16}, {"member": "I", "r²SCAN": 1.27, "HSE06": 1.25, "rev-vdW-DF2": 1.3}, {"member": "Bi", "r²SCAN": 3.89, "rev-vdW-DF2": 3.78}], "agreement": {"margin": 0.1, "all methods": {"on_each_member's_sign": {"agree": 15, "disagree": 0, "too_close_to_tell": 1}, "on_each_pair's_order": {"agree": 117, "disagree": 0, "too_close_to_tell": 3}}, "rev-vdW-DF2 against r²SCAN": {"on_each_member's_sign": {"agree": 15, "disagree": 0, "too_close_to_tell": 1}, "on_each_pair's_order": {"agree": 117, "disagree": 0, "too_close_to_tell": 3}, "mean_difference": -0.158, "mean_absolute_difference_as_percent_of_the_mean_size": 6.4, "mean_absolute_difference_in_changes_between_members_as_percent_of_their_mean_size": 7.3}, "HSE06 against r²SCAN": {"on_each_member's_sign": {"agree": 12, "disagree": 0, "too_close_to_tell": 1}, "on_each_pair's_order": {"agree": 77, "disagree": 0, "too_close_to_tell": 1}, "mean_difference": 0.0854, "mean_absolute_difference_as_percent_of_the_mean_size": 5.1, "mean_absolute_difference_in_changes_between_members_as_percent_of_their_mean_size": 5.7}}}, {"quantity": "its charge with the Fermi level in mid-gap", "methods_and_checks": ["Each member is one guest atom in a supercell at one k-point, corrected for the cell's size, and usually by a larger cell in r²SCAN, which in narrow gaps has four. With VASP its structures were searched for in PBEsol and relaxed in r²SCAN, with rVV10 where that is named. The hybrids HSE06 and DD-RSH-CAM, in our DFT code, start mainly from those and from each other's, and r²SCAN's levels are set against HSE06's band edges, so the three aren't independent. Spin–orbit coupling is left out. Where an element has several sites, members may be on different ones. A value that isn't settled is left out, and the members' own records have further doubts. On 104 measured levels r²SCAN was 14% of the gap off on average, which passed our mark. It missed on 3d metals on a site and in Ge. On 105 measured levels HSE06 was 13% of the gap off on average, which passed our mark. It missed on 3d metals on a site, on interstitials and in Ge. On 98 measured levels DD-RSH-CAM was 16% of the gap off on average, which passed our mark. It missed on 3d metals on a site, on interstitials, in Ge, on single acceptors, on interstitial hydrogen and on 3d metals. The tests of the method as it's run here weren't blind: the calculation, and our rules for which values count, were refined after results on those cases had been seen, though nothing was fitted to them. In earlier blind tests against measurement, all three passed our mark on hydrogen and missed it on single donors, and r²SCAN passed it on 3d metals and missed it on single acceptors. In the tallies, a charge of 0 or two equal charges count as too close to tell."], "members": [{"member": "H", "r²SCAN": 1.0, "HSE06": 1.0, "DD-RSH-CAM": 1.0}, {"member": "B", "r²SCAN": -1.0}, {"member": "C", "r²SCAN": -1.0, "HSE06": -1.0, "DD-RSH-CAM": -1.0}, {"member": "N", "note": "It has no larger supercell.", "r²SCAN": -1.0, "HSE06": -1.0, "DD-RSH-CAM": -1.0}, {"member": "O", "r²SCAN": 0.0, "HSE06": 0.0, "DD-RSH-CAM": 0.0}, {"member": "F", "r²SCAN": 1.0, "HSE06": 1.0, "DD-RSH-CAM": 1.0}, {"member": "Si", "r²SCAN": 0.0, "HSE06": 0.0, "DD-RSH-CAM": 0.0}, {"member": "P", "note": "It has no larger supercell.", "r²SCAN": -1.0, "HSE06": -1.0, "DD-RSH-CAM": -1.0}, {"member": "Cl", "r²SCAN": 1.0, "HSE06": 1.0, "DD-RSH-CAM": 1.0}, {"member": "Ge", "r²SCAN": 0.0, "HSE06": 0.0, "DD-RSH-CAM": 0.0}, {"member": "As", "r²SCAN": -1.0, "HSE06": -1.0, "DD-RSH-CAM": -1.0}, {"member": "Br", "r²SCAN": 1.0, "HSE06": 1.0, "DD-RSH-CAM": 1.0}, {"member": "Sn", "r²SCAN": 0.0, "HSE06": 0.0, "DD-RSH-CAM": 0.0}, {"member": "Sb", "r²SCAN": -1.0}, {"member": "I", "r²SCAN": 1.0, "HSE06": 1.0, "DD-RSH-CAM": 1.0}, {"member": "Bi", "r²SCAN": 0.0}], "agreement": {"all methods": {"on_each_member's_sign": {"agree": 9, "disagree": 0, "too_close_to_tell": 4}, "on_each_pair's_order": {"agree": 56, "disagree": 0, "too_close_to_tell": 22}}, "HSE06 against r²SCAN": {"on_each_member's_sign": {"agree": 9, "disagree": 0, "too_close_to_tell": 4}, "on_each_pair's_order": {"agree": 56, "disagree": 0, "too_close_to_tell": 22}, "mean_difference": 0.0, "mean_absolute_difference_as_percent_of_the_mean_size": 0.0, "mean_absolute_difference_in_changes_between_members_as_percent_of_their_mean_size": 0.0}, "DD-RSH-CAM against r²SCAN": {"on_each_member's_sign": {"agree": 9, "disagree": 0, "too_close_to_tell": 4}, "on_each_pair's_order": {"agree": 56, "disagree": 0, "too_close_to_tell": 22}, "mean_difference": 0.0, "mean_absolute_difference_as_percent_of_the_mean_size": 0.0, "mean_absolute_difference_in_changes_between_members_as_percent_of_their_mean_size": 0.0}}}, {"quantity": "the distance from the guest to its nearest atom at that charge, in Å", "methods_and_checks": ["It is VASP's, in the first supercell, after a search in PBEsol, and wasn't checked against measurement. Each functional relaxes from the last one's structure, and stops once it's predicted to gain under 8 meV more (16 in r²SCAN, after its first step), so distances may be a few hundredths of an Å off its own minimum, or still the last one's."], "members": [{"member": "H", "r²SCAN": 1.75}, {"member": "B", "r²SCAN": 2.09}, {"member": "C", "r²SCAN": 2.0}, {"member": "N", "note": "It has no larger supercell.", "r²SCAN": 1.96}, {"member": "O", "r²SCAN": 2.06}, {"member": "F", "r²SCAN": 2.01}, {"member": "Si", "r²SCAN": 2.4}, {"member": "P", "note": "It has no larger supercell.", "r²SCAN": 2.27}, {"member": "Cl", "r²SCAN": 2.57}, {"member": "Ge", "r²SCAN": 2.44}, {"member": "As", "r²SCAN": 2.35}, {"member": "Br", "r²SCAN": 2.64}, {"member": "Sn", "r²SCAN": 2.57}, {"member": "Sb", "r²SCAN": 2.49}, {"member": "I", "r²SCAN": 2.73}, {"member": "Bi", "r²SCAN": 2.6}]}]}